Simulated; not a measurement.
{"material": "amorphous Ge₃₃As₆Te₆₁", "family": "chalcogenide glasses", "design": {"Ge": 33, "As": 6, "Sb": 0, "Si": 0, "Ga": 0, "chalcogens": {"Te": 100}}, "nominal_atomic_percent": {"Ge": 33, "As": 6, "Te": 61.0}, "method": "One small cell of this glass, which a learned potential quenched from the melt. r²SCAN-D3 in the DFT code relaxed the atoms without spin, in a cell whose volume the potential had set, and HSE06 was run on the result. A gap lies between a cell's highest filled and lowest empty levels at Γ. The gap without tail states leaves about four orbitals per hundred atoms out of each band. The formation energy is from the elements' crystals, with no correction. The quench is many orders of magnitude faster than any real melt's, and the glass has no hydrogen or pores, so a deposited film may be denser or lighter. This composition may crystallise or unmix when it is really melted. In tests r²SCAN-D3 lowered the potential's resting cells by 20 to 75 meV/atom, so the potential's structures are approximate.", "check_against_measurements": "None of these values has been checked against measurements.", "atoms_in_the_cell": {"As": 4, "Ge": 27, "Te": 49}, "shows_crystalline_order": false, "formation_energy_ev_per_atom": 0.055, "r2scan_gap_ev": 0.441, "r2scan_gap_without_tail_states_ev": 0.922, "hse06_gap_ev": 0.67, "hse06_gap_without_tail_states_ev": 1.244, "relaxation": {"converged": true, "steps": 12, "energy_change_ev": -1.702, "largest_force_left_ev_per_angstrom": 0.058}, "structure_from_the_learned_potential": {"cubic_cell_side_angstrom": 13.862, "positions_angstrom": {"As": [[3.063, 2.46, 5.103], [12.028, 0.729, 2.711], [11.403, 0.169, 10.465], [5.371, 9.888, 10.032]], "Ge": [[9.27, 9.478, 3.824], [1.216, 4.776, 9.775], [3.741, 9.124, 13.469], [5.701, 12.523, 12.558], [0.081, 8.258, 12.167], [2.763, 10.601, 4.292], [11.589, 5.433, 8.199], [5.427, 13.364, 5.978], [8.644, 0.715, 3.435], [9.924, 3.025, 0.016], [2.941, 3.779, 12.81], [9.922, 5.961, 11.418], [13.642, 3.979, 4.84], [11.129, 8.046, 10.515], [3.46, 5.15, 2.07], [2.083, 11.786, 11.503], [11.871, 11.603, 10.765], [1.482, 6.602, 2.721], [7.28, 5.825, 0.151], [6.149, 7.107, 4.095], [7.363, 2.649, 11.558], [13.789, 0.587, 9.908], [5.855, 11.474, 2.473], [6.052, 9.818, 6.635], [13.048, 9.576, 3.902], [7.771, 13.762, 8.853], [4.714, 2.789, 9.106]], "Te": [[0.843, 12.583, 8.294], [13.86, 6.735, 8.537], [4.548, 8.748, 2.776], [10.632, 13.255, 4.477], [7.301, 5.856, 11.272], [9.804, 10.18, 11.443], [0.471, 4.941, 12.272], [8.645, 7.007, 3.358], [4.582, 12.41, 10.024], [11.131, 9.588, 5.652], [5.47, 4.656, 3.631], [3.302, 11.842, 0.104], [9.827, 7.368, 8.264], [5.973, 7.242, 6.679], [1.077, 8.044, 4.928], [4.351, 6.014, 13.602], [9.916, 10.679, 1.604], [8.222, 13.805, 11.554], [0.624, 1.498, 4.648], [11.949, 8.751, 1.644], [1.217, 8.465, 0.844], [4.037, 13.126, 3.631], [11.357, 13.614, 0.296], [2.622, 2.79, 1.38], [13.21, 5.099, 2.526], [4.709, 1.842, 11.603], [13.458, 10.997, 12.765], [3.452, 1.103, 7.409], [7.584, 13.37, 1.359], [11.273, 4.095, 5.994], [7.098, 3.132, 0.52], [12.544, 2.091, 13.235], [10.405, 5.678, 0.111], [3.607, 10.692, 6.896], [0.287, 2.691, 8.443], [7.303, 2.731, 8.596], [2.468, 8.855, 11.009], [1.381, 0.682, 12.031], [7.599, 10.506, 8.635], [0.336, 11.849, 3.669], [10.246, 2.799, 2.744], [2.07, 4.795, 5.888], [12.983, 10.498, 8.669], [7.001, 1.617, 5.209], [3.792, 5.223, 9.451], [10.908, 3.864, 10.205], [6.421, 9.826, 12.493], [10.398, 13.758, 8.095], [7.412, 11.151, 4.768]]}}, "structure_relaxed_by_dft": {"cubic_cell_side_angstrom": 13.862, "positions_angstrom": {"As": [[2.995, 2.562, 5.175], [12.03, 0.435, 2.577], [11.26, 0.018, 10.517], [5.479, 9.93, 10.127]], "Ge": [[9.216, 9.199, 3.904], [1.069, 4.579, 9.681], [4.022, 9.057, 13.715], [5.676, 12.762, 12.588], [0.191, 8.046, 12.288], [2.884, 10.943, 4.056], [11.36, 5.409, 8.149], [5.707, 13.532, 6.134], [8.668, 0.709, 3.431], [9.924, 3.118, 0.02], [3.262, 3.926, 12.891], [9.918, 6.182, 11.412], [13.553, 3.92, 4.814], [11.043, 8.135, 10.202], [3.488, 5.022, 2.214], [2.209, 11.228, 11.826], [11.888, 11.453, 10.624], [1.373, 6.398, 2.611], [7.539, 6.101, 0.337], [6.145, 6.885, 4.162], [7.517, 3.144, 11.561], [13.634, 0.46, 9.842], [5.898, 11.699, 2.485], [5.817, 9.886, 6.62], [13.074, 9.63, 3.768], [7.625, 0.426, 8.618], [4.835, 3.005, 8.989]], "Te": [[0.336, 12.788, 7.815], [13.717, 6.588, 8.51], [4.855, 8.605, 2.762], [10.589, 13.054, 4.35], [7.241, 6.131, 11.426], [9.728, 10.219, 11.26], [0.764, 4.653, 12.272], [8.718, 6.661, 3.821], [4.231, 12.324, 10.223], [11.22, 9.341, 5.552], [5.398, 4.392, 3.881], [3.111, 11.67, 0.406], [9.548, 7.267, 8.119], [5.727, 7.297, 6.683], [0.989, 7.899, 4.708], [4.547, 6.04, 13.856], [9.616, 10.279, 1.584], [7.873, 0.12, 11.334], [0.668, 1.496, 4.563], [12.075, 8.979, 1.376], [1.315, 8.38, 0.922], [4.171, 13.4, 3.738], [11.196, 13.52, 0.186], [2.881, 2.642, 1.259], [13.133, 4.881, 2.427], [4.826, 2.189, 11.544], [13.538, 10.912, 12.71], [3.695, 1.15, 7.468], [7.518, 13.573, 1.343], [11.183, 4.019, 5.954], [7.272, 3.39, 0.59], [12.908, 1.72, 13.306], [10.462, 5.804, 0.118], [3.447, 10.924, 6.764], [0.13, 2.558, 8.337], [7.348, 3.328, 8.569], [2.605, 8.637, 11.17], [1.217, 0.527, 12.046], [7.457, 10.628, 8.559], [0.33, 11.945, 4.114], [10.394, 2.645, 2.713], [1.901, 4.856, 5.884], [13.325, 10.298, 8.716], [7.322, 1.741, 5.35], [3.586, 5.265, 9.214], [10.809, 3.93, 10.295], [6.539, 10.054, 12.525], [10.267, 0.03, 8.096], [7.45, 11.044, 4.829]]}}, "run_times": ["a learned potential's quench at 0.5 K/ps in LAMMPS, 4 melts to a run, 4 runs (400 atoms): 5,600 to 6,013 s each on 4 vCPUs (AMD EPYC).", "a learned potential's quench of 6 small cells in LAMMPS (78 atoms): 194 s on 4 vCPUs (AMD EPYC).", "r²SCAN-D3 relaxation, 6 runs (78 to 81 atoms): 100 to 333 s each on 16 vCPUs (AMD EPYC, Intel Xeon).", "r²SCAN-D3 single point, 6 runs (78 to 81 atoms): 9 to 23 s each on 16 vCPUs (AMD EPYC, Intel Xeon).", "HSE06 single point, 6 runs (78 to 81 atoms): 28 to 55 s each on 16 vCPUs (AMD EPYC, Intel Xeon)."]}